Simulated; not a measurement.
{"formula": "Zr6Sb2P", "space_group": "P-62m", "property": "orbital make-up of the electronic states", "method": {"name": "r²SCAN, with Löwdin's projections of the states", "program": "our DFT code", "known_error": "In our tests on 61 crystals, our DFT code and VASP agreed within 0.05 eV on a centre and 1 point on a share nine times in ten, but another choice of orbitals often changes a share by 10 to 60% of itself, and typically moves a centre by 0.1 eV, or by 0.3 for an early metal's d and 0.7 for a metal's p."}, "notes": ["Our DFT code projects the states on free atoms' orbitals, made orthogonal by Löwdin's method, and our own script averages over energy, so counts and shares are approximate.", "A shell's centre is the mean energy of the middle 80% of its filled states, over all its element's atoms, and its marks are the means around their 10% and 90% points. Its count includes its share of the bonds, so a formally empty shell has one too.", "Energies are from the Fermi level, and states are counted down to −17 eV. A shell may have gaps between its marks, so its centre is a mean and needn't be a level. Weight in a distant band can pull a mark far out, and the centre too.", "Densities of states are of both spins, and are converged to about 5%, except beside narrow peaks and in dips. Those at the Fermi level are averaged over about 0.1 eV, so beside a steep edge they take in its tail.", "The rest of the states lies in shells that aren't named, such as most elements' outer s, or in no orbital, as between the atoms. Most metals' empty p shells aren't projected on, so their neighbours' counts and shares take in part of that weight.", "These states are calculated without spin–orbit coupling, which would split Sb 5p."], "structure": {"cell": {"a": 7.575, "c": 3.859}, "sites": [["Zr", "3f", 0.2413, 0, 0], ["Zr", "3g", 0.6124, 0, 0.5], ["Sb", "2c", "1/3", "2/3", 0], ["P", "1b", 0, 0, 0.5]], "relaxed_in": "r²SCAN", "starting_structure": "a guess, made by putting other elements into another crystal's structure, and relaxing or resizing it with learned potentials"}, "values": {"filled_shells": {"Zr 4d": {"electrons_per_atom": 3.2, "centre_eV": -2.12, "lower_mark_eV": -5.7, "upper_mark_eV": -0.6}, "Sb 5s": {"electrons_per_atom": 1.4, "centre_eV": -10.56, "lower_mark_eV": -11.1, "upper_mark_eV": -9.0}, "Sb 5p": {"electrons_per_atom": 3.6, "centre_eV": -3.94, "lower_mark_eV": -5.4, "upper_mark_eV": -2.2}, "P 3p": {"electrons_per_atom": 3.6, "centre_eV": -4.52, "lower_mark_eV": -5.5, "upper_mark_eV": -3.2}}, "states_at_the_fermi_level_per_eV_per_atom": 0.88, "mean_states_per_eV_per_atom_in_ranges_from_the_fermi_level": {"−1.5 to 0 eV": 0.75, "−0.3 to 0 eV": 0.53, "0 to 0.3 eV": 1.12, "0 to 1.5 eV": 0.73}, "shares_at_the_fermi_level_percent": {"Zr 4d": 88, "Sb 5p": 3, "P 3p": 2, "the rest": 7}, "states_at_the_fermi_level_per_eV_per_atom_of_its_element": {"Zr 4d": 1.16, "Sb 5s": 0.012, "Sb 5p": 0.12, "P 3p": 0.15}}, "ground_state": {"method": "r²SCAN", "program": "our DFT code", "energy_above_hull_meV_per_atom": 1, "magnetic_order": "none"}, "notes_on_the_results": {"notes": ["Within 1.5 eV of the Fermi level the density of states, per eV and atom and averaged over about 0.1 eV, is highest (1.57) at the lower end of that range. Within 1.5 eV of the Fermi level it is lowest (0.26) at −0.45 eV."]}, "run_times": {"this_property": ["Our DFT code, r²SCAN single point with density of states (9 atoms, 324 k-points, 1,700-point k-mesh for the density of states): 22 s on 16 vCPUs (AMD EPYC)."]}}